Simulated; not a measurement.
{"formula": "BaGe6N8", "space_group": "Imm2", "property": "infrared spectrum", "method": {"name": "r²SCAN, from the harmonic vibrations at Γ and the Born charges", "program": "dft", "known_error": "In our tests of r²SCAN on 200 measured infrared and Raman lines of 41 crystals, half of the frequencies were within 1.6% and nine in ten within 7%, soft ones worst, but no intensity was compared with a measurement."}, "notes": ["By symmetry, the optical modes are 9A2, seen in Raman spectra alone; and 12A1 + 10B1 + 11B2, seen in both Raman and infrared spectra.", "Only a few kinds of bond are examined in naming a mode's motion, so it may also stretch others.", "The lines are at their harmonic, transverse frequencies. Stability away from Γ wasn't calculated. Intensities are areas, averaged over directions and for a mole of the formula as it's written. A relative one has the largest as 100, and is null where symmetry forbids the line. Brackets give the direction of the field that is absorbed. Only the main shares of the kinetic energy are given.", "The remaining notes are on the crystal's structure and ground state.", "The gap in r²SCAN is typically 20 to 30% too narrow, by our tests."], "caution": "Some of these results are doubtful; see the notes after them.", "values": {"infrared_active_lines": 33, "strongest_line_cm-1": 716, "its_intensity_km_per_mol": 3632, "total_intensity_km_per_mol": 15124, "highest_polar_longitudinal_frequency_cm-1": 933, "lines": [{"frequency_cm-1": 71, "symmetry": "B1 (∥ a)", "relative_intensity": 3, "raman_active": true, "kinetic_energy": "Ba 77%, Ge 15%"}, {"frequency_cm-1": 76, "symmetry": "A1 (∥ c)", "relative_intensity": 2, "raman_active": true, "kinetic_energy": "Ba 79%, Ge 15%"}, {"frequency_cm-1": 78, "symmetry": "B2 (∥ b)", "relative_intensity": 2, "raman_active": true, "kinetic_energy": "Ba 78%, Ge 17%"}, {"frequency_cm-1": 169, "symmetry": "B2 (∥ b)", "relative_intensity": 2, "raman_active": true, "kinetic_energy": "Ge 89%"}, {"frequency_cm-1": 171, "symmetry": "A2", "relative_intensity": null, "raman_active": true, "kinetic_energy": "Ge 74%, N 26%"}, {"frequency_cm-1": 173, "symmetry": "A1 (∥ c)", "relative_intensity": 3, "raman_active": true, "kinetic_energy": "N 59%, Ge 40%"}, {"frequency_cm-1": 189, "symmetry": "B2 (∥ b)", "relative_intensity": 0, "raman_active": true, "kinetic_energy": "Ge 90%"}, {"frequency_cm-1": 190, "symmetry": "A2", "relative_intensity": null, "raman_active": true, "kinetic_energy": "Ge 77%, N 23%"}, {"frequency_cm-1": 206, "symmetry": "A2", "relative_intensity": null, "raman_active": true, "kinetic_energy": "Ge 92%"}, {"frequency_cm-1": 208, "symmetry": "B1 (∥ a)", "relative_intensity": 3, "raman_active": true, "kinetic_energy": "Ge 50%, N 49%"}, {"frequency_cm-1": 218, "symmetry": "B1 (∥ a)", "relative_intensity": 2, "raman_active": true, "kinetic_energy": "N 54%, Ge 46%"}, {"frequency_cm-1": 224, "symmetry": "A2", "relative_intensity": null, "raman_active": true, "kinetic_energy": "Ge 63%, N 37%"}, {"frequency_cm-1": 225, "symmetry": "A1 (∥ c)", "relative_intensity": 0, "raman_active": true, "kinetic_energy": "Ge 68%, N 31%"}, {"frequency_cm-1": 279, "symmetry": "B2 (∥ b)", "relative_intensity": 6, "raman_active": true, "kinetic_energy": "Ge 73%, N 27%"}, {"frequency_cm-1": 280, "symmetry": "A1 (∥ c)", "relative_intensity": 2, "raman_active": true, "kinetic_energy": "Ge 56%, N 44%"}, {"frequency_cm-1": 282, "symmetry": "B1 (∥ a)", "relative_intensity": 6, "raman_active": true, "kinetic_energy": "Ge 56%, N 44%"}, {"frequency_cm-1": 286, "symmetry": "B1 (∥ a)", "relative_intensity": 0, "raman_active": true, "kinetic_energy": "Ge 67%, N 33%"}, {"frequency_cm-1": 298, "symmetry": "A1 (∥ c)", "relative_intensity": 2, "raman_active": true, "kinetic_energy": "Ge 76%, N 24%"}, {"frequency_cm-1": 320, "symmetry": "B2 (∥ b)", "relative_intensity": 0, "raman_active": true, "kinetic_energy": "N 82%, Ge 18%"}, {"frequency_cm-1": 323, "symmetry": "A2", "relative_intensity": null, "raman_active": true, "kinetic_energy": "Ge 65%, N 35%"}, {"frequency_cm-1": 339, "symmetry": "A1 (∥ c)", "relative_intensity": 8, "raman_active": true, "kinetic_energy": "N 77%, Ge 23%"}, {"frequency_cm-1": 353, "symmetry": "A1 (∥ c)", "relative_intensity": 8, "raman_active": true, "kinetic_energy": "Ge 77%, N 23%"}, {"frequency_cm-1": 356, "symmetry": "B2 (∥ b)", "relative_intensity": 9, "raman_active": true, "kinetic_energy": "Ge 73%, N 27%"}, {"frequency_cm-1": 388, "symmetry": "B1 (∥ a)", "relative_intensity": 2, "raman_active": true, "kinetic_energy": "Ge 61%, N 38%"}, {"frequency_cm-1": 410, "symmetry": "B2 (∥ b)", "relative_intensity": 23, "raman_active": true, "kinetic_energy": "Ge 51%, N 49%"}, {"frequency_cm-1": 417, "symmetry": "A1 (∥ c)", "relative_intensity": 2, "raman_active": true, "kinetic_energy": "N 64%, Ge 36%"}, {"frequency_cm-1": 568, "symmetry": "B1 (∥ a)", "relative_intensity": 19, "raman_active": true, "kinetic_energy": "N 80%, Ge 20%"}, {"frequency_cm-1": 593, "symmetry": "A1 (∥ c)", "relative_intensity": 6, "raman_active": true, "kinetic_energy": "N 79%, Ge 21%"}, {"frequency_cm-1": 681, "symmetry": "B2 (∥ b)", "relative_intensity": 29, "raman_active": true, "kinetic_energy": "N 90%", "motion": "stretches Ge–N"}, {"frequency_cm-1": 695, "symmetry": "A1 (∥ c)", "relative_intensity": 95, "raman_active": true, "kinetic_energy": "N 86%", "motion": "stretches Ge–N"}, {"frequency_cm-1": 716, "symmetry": "B1 (∥ a)", "relative_intensity": 100, "raman_active": true, "kinetic_energy": "N 89%", "motion": "stretches Ge–N"}, {"frequency_cm-1": 719, "symmetry": "A2", "relative_intensity": null, "raman_active": true, "kinetic_energy": "N 91%", "motion": "stretches Ge–N"}, {"frequency_cm-1": 732, "symmetry": "A2", "relative_intensity": null, "raman_active": true, "kinetic_energy": "N 94%", "motion": "stretches Ge–N"}, {"frequency_cm-1": 763, "symmetry": "A1 (∥ c)", "relative_intensity": 5, "raman_active": true, "kinetic_energy": "N 96%", "motion": "stretches Ge–N"}, {"frequency_cm-1": 791, "symmetry": "B2 (∥ b)", "relative_intensity": 52, "raman_active": true, "kinetic_energy": "N 92%", "motion": "stretches Ge–N"}, {"frequency_cm-1": 792, "symmetry": "B1 (∥ a)", "relative_intensity": 0, "raman_active": true, "kinetic_energy": "N 95%", "motion": "stretches Ge–N"}, {"frequency_cm-1": 806, "symmetry": "B2 (∥ b)", "relative_intensity": 2, "raman_active": true, "kinetic_energy": "N 97%", "motion": "stretches Ge–N"}, {"frequency_cm-1": 810, "symmetry": "A2", "relative_intensity": null, "raman_active": true, "kinetic_energy": "N 92%", "motion": "stretches Ge–N"}, {"frequency_cm-1": 821, "symmetry": "B1 (∥ a)", "relative_intensity": 0, "raman_active": true, "kinetic_energy": "N 96%", "motion": "stretches Ge–N"}, {"frequency_cm-1": 828, "symmetry": "A1 (∥ c)", "relative_intensity": 0, "raman_active": true, "kinetic_energy": "N 95%", "motion": "stretches Ge–N"}, {"frequency_cm-1": 887, "symmetry": "B2 (∥ b)", "relative_intensity": 21, "raman_active": true, "kinetic_energy": "N 94%", "motion": "stretches Ge–N"}, {"frequency_cm-1": 911, "symmetry": "A2", "relative_intensity": null, "raman_active": true, "kinetic_energy": "N 93%", "motion": "stretches Ge–N"}]}, "structure": {"cell": {"a": 8.325, "b": 9.773, "c": 5.105}, "sites": [["Ba", "2a", 0, 0, 0], ["Ge", "4d", 0, 0.3748, 0.4695], ["Ge", "8e", 0.2038, 0.3406, 0.9787], ["N", "4c", 0.2018, 0, 0.5572], ["N", "4d", 0, 0.3113, 0.1279], ["N", "8e", 0.185, 0.3061, 0.622]], "relaxed_in": "r²SCAN", "starting_structure": "a guess, made by putting other elements into another crystal's structure, and relaxing or resizing it with learned potentials"}, "ground_state": {"method": "r²SCAN", "program": "dft", "energy_above_hull_meV_per_atom": 0, "magnetic_order": "none"}, "notes_on_the_results": {"notes": ["The second strongest line, at 695 cm⁻¹, is 95% as strong as the strongest, so a small error could make them change places.", "The Born charges, as means over directions and each element's atoms, are 2.84 for Ba, 3.07 for Ge and −2.66 for N. A line's dipole needn't follow from the mean Born charges, since their principal values run from 2.23 to 3.62 for Ge and from −3.57 to −1.67 for N."]}, "run_times": {"this_property": ["r²SCAN DFPT Γ-point phonons, permittivity and Born charges with their ground state (15 atoms, 45 k-points, further k-points of its own for the field's response): 33 s on 16 vCPUs (AMD EPYC)."]}}